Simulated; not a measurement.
{"formula": "FrRbI2", "space_group": "R-3m", "property": "Bader charges", "method": {"name": "r²SCAN+rVV10, with Bader's analysis of the density", "program": "our DFT code", "known_error": "In our tests on over 100 crystals, our DFT code's and VASP's mean charges of an element differed by 0.01 e in the median, and by about 0.3 e at most, in perchlorates, where our DFT code's match a calculation with all the electrons."}, "notes": ["A Bader charge is not an oxidation state: in a salt it's usually smaller, and in an alloy it also counts how the atoms share the space.", "Our own script averages the atoms' charges, and gives any maximum of the density on a bond between two like atoms of a non-metal or metalloid to those atoms.", "The values leave out spin–orbit coupling.", "The remaining notes are on the crystal's structure and ground state.", "Nearly all the compounds of Fr from which the hull is built are copies of like elements' compounds, so a missing competing phase is likelier than usual.", "The gap of a halide in r²SCAN+rVV10 is typically 25 to 35% too narrow, by our tests.", "With spin–orbit coupling a gap in r²SCAN+rVV10 is usually too narrow, so it needn't be nearer the real one than the gap without."], "structure": {"cell": {"a": 5.316, "c": 26.447}, "sites": [["Fr", "3a", 0, 0, 0], ["Rb", "3b", 0, 0, 0.5], ["I", "6c", 0, 0, 0.243]], "relaxed_in": "r²SCAN+rVV10", "starting_structure": "a guess, made by putting other elements into another crystal's structure, with its cell estimated from like compounds, by learned potentials and a fit to DFT's volumes"}, "values": {"mean_charges_e": {"Fr": 0.82, "Rb": 0.83, "I": -0.82}, "mean_basin_volumes_Å3": {"Fr": 47.4, "Rb": 31.3, "I": 64.2}}, "ground_state": {"method": "r²SCAN+rVV10", "program": "our DFT code", "energy_above_hull_meV_per_atom": 32, "magnetic_order": "none"}, "notes_on_the_results": {"notes": ["The basins leave out 4% of the cell, where the density is under 0.001 electrons per bohr³."]}, "run_times": {"this_property": ["Our DFT code, r²SCAN+rVV10 single point with Bader charges (4 atoms, 196 k-points): 29 s on 4 vCPUs (Intel Xeon)."]}}